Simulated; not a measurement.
{"formula": "Hf5Ru6Sn", "space_group": "Immm", "property": "plasma frequency and Fermi velocity", "method": {"name": "r²SCAN", "program": "The DFT code and BoltzTraP2 26.3.1", "known_error": "In our tests on 28 metals, its plasma frequencies missed the measured ones by 13% in the median and were mostly too high, most of all in the magnets Fe and FeSn, at 1.7 and 2.6 times the measured."}, "notes": ["BoltzTraP2 interpolated the bands from 9786 irreducible k-points. The sums over the Fermi surface are at 300 K, without spin–orbit coupling. The plasma frequency is Drude's, unscreened. All electrons are taken to have one mean free path λ, which isn't calculated. Correlations that make electrons heavier are left out."], "caution": "Some of these results are doubtful; see the notes after them.", "structure": {"cell": {"a": 4.555, "b": 6.453, "c": 13.689}, "sites": [["Hf", "2a", 0, 0, 0], ["Hf", "4i", 0, 0, 0.3371], ["Hf", "4j", 0.5, 0, 0.168], ["Ru", "4h", 0, 0.2555, 0.5], ["Ru", "8l", 0, 0.2476, 0.1682], ["Sn", "2d", 0.5, 0, 0.5]], "relaxed_in": "r²SCAN", "starting_structure": "a guess, made by putting other elements into another crystal's structure, and relaxing or resizing it with learned potentials"}, "values": {"plasma_frequency_eV": 1.3, "rms_fermi_velocity_1e5_m_per_s": 3.85, "resistivity_times_mean_free_path_1e-16_ohm_m2": 120, "lowest_plasma_frequency_eV": 1.01, "highest_plasma_frequency_eV": 1.47, "resistivity_times_mean_free_path_along_best_axis_1e-16_ohm_m2": 99.4, "resistivity_times_mean_free_path_along_worst_axis_1e-16_ohm_m2": 187}, "ground_state": {"method": "r²SCAN", "program": "dft", "energy_above_hull_meV_per_atom": 4, "magnetic_order": "none"}, "notes_on_the_results": {"notes": ["The plasma frequency is 1.47 eV along a, 1.39 along c and 1.01 along b, with a root mean square of 1.30. On their own k-mesh, these sums have 0.073 states per eV and atom at the Fermi level.", "The resistivity times λ is 99.4 × 10⁻¹⁶ Ω m² along a, 105 along c and 187 along b, with a harmonic mean of 120.", "In this method it has few carriers, whose number rests on a slight overlap of the bands, so these figures are only rough."]}, "run_times": {"this_property": ["r²SCAN single point with band energies, 22 runs (12 atoms, 240 k-points): from 22 s (bands at 77 k-points) to 1.7 min (bands at 1,087 k-points) on 16 vCPUs (Intel Xeon), summing to 22 min.", "BoltzTraP2, band interpolation and Boltzmann transport, 4 runs (12 atoms): from 2 s (5 bands, 77 irreducible k-points) to 7 s (6 bands, 1,178 irreducible k-points) on 4 vCPUs (AMD EPYC), summing to 16 s.", "BoltzTraP2, band interpolation and Boltzmann transport, 2 runs (12 atoms, 6 bands): 77 s (3,306 irreducible k-points) and 8.1 min (9,786 irreducible k-points) on 32 vCPUs (AMD EPYC).", "Together these used 11 vCPU-hours."]}}